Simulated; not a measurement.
{"series": "O replaced by S (1/6 for each (1×1) cell), on bare (110) faces of the class: oxide", "what_changes": "the material, and with it the slab's cell and thickness", "about": "These values are gathered from the members' own records, and the series may have further members that aren't given here. A pair of members is compared in the methods that have both. The methods disagree on it if two put it in opposite orders, each by more than any stated margin, and it's otherwise too close to tell if one is within that margin. Signs are counted likewise. A percentage is null where the mean size is within the margin. Agreement between methods doesn't show that they're right.", "quantities": [{"quantity": "the mean energy of O(surface) + H₂S(g) → S(surface) + H₂O(g), in eV", "methods_and_checks": ["r²SCAN+rVV10, on the lowest structures that a search on learned potentials and DFT's relaxations found. A mean or a change counts from the starting surface. RPBE, rev-vdW-DF2 and HSE06 are single points on the r²SCAN+rVV10 structures and lattice, and of those only rev-vdW-DF2 has dispersion. The cell keeps the untreated lattice, so a modified layer can be strained. Energies have no zero-point, thermal or spin–orbit terms, and none is a barrier. These values haven't been checked against measurements."], "members": [{"member": "bare rutile GeO₂(110), at 0.9 per nm²", "note": "The added atoms lie on the surface, and break none of its back bonds.", "r²SCAN+rVV10": -0.01, "RPBE": 0.12, "rev-vdW-DF2": -0.04, "HSE06": -0.04}, {"member": "bare rutile SnO₂(110), at 0.8 per nm²", "note": "The added atoms lie on the surface, and break none of its back bonds.", "r²SCAN+rVV10": -0.7, "RPBE": -0.53, "rev-vdW-DF2": -0.68, "HSE06": -0.76}, {"member": "bare rutile TiO₂(110), at 0.9 per nm²", "note": "The added atoms lie on the surface, and break none of its back bonds.", "r²SCAN+rVV10": 0.69, "RPBE": 0.79, "rev-vdW-DF2": 0.67, "HSE06": 0.7}], "agreement": {"margin": 0.03, "all methods": {"on_each_member's_sign": {"agree": 2, "disagree": 1}, "on_each_pair's_order": {"agree": 3, "disagree": 0}}, "RPBE against r²SCAN+rVV10": {"on_each_member's_sign": {"agree": 2, "disagree": 0, "too_close_to_tell": 1}, "on_each_pair's_order": {"agree": 3, "disagree": 0}, "mean_difference": 0.133, "mean_absolute_difference_as_percent_of_the_mean_size": 28.6, "mean_absolute_difference_in_changes_between_members_as_percent_of_their_mean_size": 5.0}, "rev-vdW-DF2 against r²SCAN+rVV10": {"on_each_member's_sign": {"agree": 2, "disagree": 0, "too_close_to_tell": 1}, "on_each_pair's_order": {"agree": 3, "disagree": 0}, "mean_difference": -0.01, "mean_absolute_difference_as_percent_of_the_mean_size": 5.0, "mean_absolute_difference_in_changes_between_members_as_percent_of_their_mean_size": 3.6}, "HSE06 against r²SCAN+rVV10": {"on_each_member's_sign": {"agree": 2, "disagree": 0, "too_close_to_tell": 1}, "on_each_pair's_order": {"agree": 3, "disagree": 0}, "mean_difference": -0.0267, "mean_absolute_difference_as_percent_of_the_mean_size": 7.1, "mean_absolute_difference_in_changes_between_members_as_percent_of_their_mean_size": 5.0}}}, {"quantity": "the rise of the vacuum level over the slab's inside, in eV", "methods_and_checks": ["r²SCAN+rVV10, on the lowest structures that a search on learned potentials and DFT's relaxations found. A mean or a change counts from the starting surface. RPBE, rev-vdW-DF2 and HSE06 are single points on the r²SCAN+rVV10 structures and lattice, and of those only rev-vdW-DF2 has dispersion. The cell keeps the untreated lattice, so a modified layer can be strained. Energies have no zero-point, thermal or spin–orbit terms, and none is a barrier. These values haven't been checked against measurements."], "members": [{"member": "bare rutile GeO₂(110), at 0.9 per nm²", "r²SCAN+rVV10": 0.0, "RPBE": 0.01, "rev-vdW-DF2": -0.03, "HSE06": 0.0}, {"member": "bare rutile SnO₂(110), at 0.8 per nm²", "r²SCAN+rVV10": 0.02, "RPBE": 0.03, "rev-vdW-DF2": -0.01, "HSE06": 0.01}, {"member": "bare rutile TiO₂(110), at 0.9 per nm²", "r²SCAN+rVV10": 0.14, "RPBE": 0.14, "rev-vdW-DF2": 0.1, "HSE06": 0.15}], "agreement": {"margin": 0.03, "all methods": {"on_each_member's_sign": {"agree": 1, "disagree": 0, "too_close_to_tell": 2}, "on_each_pair's_order": {"agree": 2, "disagree": 0, "too_close_to_tell": 1}}, "RPBE against r²SCAN+rVV10": {"on_each_member's_sign": {"agree": 1, "disagree": 0, "too_close_to_tell": 2}, "on_each_pair's_order": {"agree": 2, "disagree": 0, "too_close_to_tell": 1}, "mean_difference": 0.00667, "mean_absolute_difference_as_percent_of_the_mean_size": 12.5, "mean_absolute_difference_in_changes_between_members_as_percent_of_their_mean_size": 7.1}, "rev-vdW-DF2 against r²SCAN+rVV10": {"on_each_member's_sign": {"agree": 1, "disagree": 0, "too_close_to_tell": 2}, "on_each_pair's_order": {"agree": 2, "disagree": 0, "too_close_to_tell": 1}, "mean_difference": -0.0333, "mean_absolute_difference_as_percent_of_the_mean_size": 62.5, "mean_absolute_difference_in_changes_between_members_as_percent_of_their_mean_size": 7.1}, "HSE06 against r²SCAN+rVV10": {"on_each_member's_sign": {"agree": 1, "disagree": 0, "too_close_to_tell": 2}, "on_each_pair's_order": {"agree": 2, "disagree": 0, "too_close_to_tell": 1}, "mean_difference": 0.0, "mean_absolute_difference_as_percent_of_the_mean_size": 12.5, "mean_absolute_difference_in_changes_between_members_as_percent_of_their_mean_size": 14.3}}}]}